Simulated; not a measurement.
{"material": "R3m NiS(10-11) on P4₂/mnm NiF₂(100)", "family": "metals on semiconductors and insulators", "design": {"substrate": "NiF2", "film": "NiS", "fit": 1}, "method": "One abrupt interface between two stoichiometric slabs in vacuum, at 0 K, with the film strained to the substrate. Indices are on the axes of each space group's standard setting. Each crystal was relaxed beforehand in r²SCAN+rVV10 in VASP. The learned potential PET-MAD ranked its faces and endings, and with D3 chose the arrangement, and but for magnetic metals and some other magnets set the film's thinning and inner displacements and each slab's far face, which DFT holds as they are. r²SCAN+rVV10 in our DFT code (PAW, 480 eV, dipole correction) relaxed up to 6 Å on each side of the interface, and the same atoms of each slab alone, for up to three pairs of endings. The values are those of the pair with the highest work of separation less the cost of its two cuts, which is the potential's less what the bare slabs gain in DFT. Band edges are those of the unstrained bulk crystals in HSE06, plus any spin–orbit shift from r²SCAN in VASP, lined up by the atoms' potentials in each slab's middle, and followed to the interface along any field there.", "check_against_measurements": {"summary": "The barriers were compared with published measurements on 249 pairs, whatever face was measured and with a pair's two barriers related by its measured gap, and were 0.45 eV off for electrons and 0.53 for holes (root mean square), with the largest misses on wide gaps. Their differences between two substrates under one metal beat predicting none, though for electrons only narrowly without the gaps of over 5 eV, but those between two metals on one substrate didn't: they were 0.44 eV off against 0.38, though 70% of those measured at 0.2 eV or more had the right sign. The works were compared with those of 62 pairs, mostly from liquid drops on ceramics or glass and then raised by 28% (the median by which the solid metals' calculated surface energies exceed their liquids' measured surface tensions), and were 0.76 J/m² too high on average, most of all on nitrides, SiC and diamond, and their differences were worse than predicting none (1.04 against 0.54 J/m²). The dipole is unchecked. Where two metals' barriers were calculated to differ by 0.65 eV or more, the measured difference was typically a third of that, so a ranking of metals is the calculation's, and may not hold in real contacts. The 25 electron barriers that were calculated at 0.6 eV or less, with 1.5 eV or more for holes, were 0.5 eV too low on average. About a fifth of the library was added after this comparison: most of its magnets, ordered alloys and semimetals, every crystal of over 24 atoms, and those with Pr, Nd or a noble gas. Eleven electron barriers with those metals, seven of them Cr's, were then 0.77 eV off, or 0.43 without Cr on BN, which was 2.2 eV too low. Three more were stopped unfinished.", "properties": {"electron barrier": {"bar": "missed, with an error in a change of substrate of 0.63 eV, against a bar of 0.40 and 1.31 for predicting no change", "least_change_taken_as_resolved": "0.65 eV"}, "hole barrier": {"bar": "missed, with an error in a change of substrate of 0.80 eV, against a bar of 0.40 and 1.71 for predicting no change", "least_change_taken_as_resolved": "0.8 eV"}}, "failed": {"a barrier's change between two metals on one substrate": "an error of 0.44 eV, against a bar of 0.40 and 0.38 for predicting no change", "work of separation": "an error in a change of 1.04 J/m², against a bar of 0.45 and 0.54 for predicting no change"}}, "known_limit": "Against measurements of liquid metals on crystals with a gap, this method's works of separation did worse than predicting no change. They are those of ideal, clean faces, and can be many times the measured ones, above all on diamond, SiC and nitrides.", "warnings": ["HSE06 can miss a magnet's gap by over 1 eV. It makes those of iron(III)'s and chromium(III)'s oxides too wide, and those of manganese(II)'s compounds too narrow.", "Nothing tests how far the two crystals would react in time, or whether this interface could be grown. Other faces, endings or oxygen contents can give very different values."], "caution": "Some of these results are doubtful; see the notes after them.", "substrate": {"formula": "NiF2", "space_group": "P4_2/mnm", "lattice_lengths_A": [4.618, 4.618, 3.058], "face": "(100)", "cells_in_the_ending": 1, "outer_planes_before_relaxing": "F, Ni at 0.9 Å, F at 1.8 Å, F at 2.3 Å", "on_the_relaxed_bare_face": "each element's outermost atom lies at a depth of 0.0 Å for F and 1.0 Å for Ni", "space_group_note": "The group is that without the spins. The cell was relaxed in a magnetic order of lower symmetry.", "hse06_gap_eV": 5.99, "r2scan_rvv10_gap_without_spin_orbit_coupling_eV": 3.04, "spin_orbit_coupling_included": false, "bare_ionisation_energy_eV": 9.46, "bare_electron_affinity_eV": 3.47}, "film": {"formula": "NiS", "space_group": "R3m", "lattice_lengths_A": [9.471, 9.471, 3.118], "face": "(10-11)", "cells_in_the_ending": 1, "outer_planes_before_relaxing": "S, Ni at 0.4 Å, Ni₂ at 1.1 Å, S₂ at 1.9 Å", "on_the_relaxed_bare_face": "each element's outermost atom lies at a depth of 0.0 Å for S and 1.3 Å for Ni", "note": "The lattice lengths are the unstrained crystal's, and the bare levels the strained film's.", "bare_work_function_eV": 5.52}, "fit": "1 cell of NiS(10-11) on 2 of NiF₂(100), with [1-10-1] along [01-1], in 28.2 Å² and 72 atoms; the film is strained by +4.5% and −2.5% in the plane and −0.8% along its normal", "values": {"electron_barrier_eV": 2.41, "hole_barrier_eV": 3.58, "work_of_separation_J_per_m2": 0.69, "shortest_distance_across_A": 2.09, "interface_dipole_eV": -0.36}, "standard_errors": {}, "definitions": {"electron_barrier_eV": "The substrate's conduction edge less the Fermi level.", "hole_barrier_eV": "The Fermi level less the substrate's valence edge.", "work_of_separation_J_per_m2": "The energy to part the interface into two relaxed slabs, with the film still strained.", "shortest_distance_across_A": "The shortest distance between an atom of the substrate and one of the film.", "interface_dipole_eV": "How far joining raises the film's levels against the substrate's, from where a common vacuum level puts them."}, "search": ["the learned potential PET-MAD, with D3's dispersion, relaxed 32 placings, and has a work of separation of 0.24 J/m² for this one", "NiF₂ ends, before relaxing and in one cell of its face, in F, Ni at 0.9 Å, F at 1.8 Å, F at 2.3 Å", "NiS ends, before relaxing and in one cell of its face, in S, Ni at 0.4 Å, Ni₂ at 1.1 Å, S₂ at 1.9 Å", "the potential has no spin, and was given Mg in place of Ni"], "other_endings": [], "bonding": "shortest distance across 2.09 Å (Ni–F, the film's atom first); contacts within 1.17 times their covalent radii and 0.7 Å of both atoms' shortest: Ni–F 7.1 per nm² at 2.09 Å, S–Ni 3.5 per nm² at 2.29 Å", "magnetism": ["bulk NiF₂ is antiferromagnetic, with 1.7 µB on Ni, which came lowest from 7 collinear starts in VASP's r²SCAN before it was relaxed, by 14 meV for each magnetic atom; longer and non-collinear orders weren't tried, and the real crystal's may differ", "in our DFT code's spheres, which differ from VASP's, its magnetic atoms nearest the interface have 1.6 µB on Ni, against 1.7 µB on Ni at the bare face; inside the slab they have 1.7 µB on Ni", "NiF₂'s cells are counted as magnetic ones, and its slab's moments needn't cancel", "with spins started as in the bulk, the joined cell has −1.4 µB, and its parts 0.0"], "moments_of_the_structures_atoms_bohr_magnetons": [-0.09, -1.67, -0.02, 0.02, 1.69, 0.04, -0.04, -1.7, -0.04, 0.04, 1.7, 0.04, -0.04, -1.7, -0.04, 0.03, 1.7, 0.04, -0.03, -1.7, -0.02, 0.03, 1.58, 0.06, -0.09, -1.67, -0.02, 0.02, 1.69, 0.04, -0.04, -1.7, -0.04, 0.04, 1.7, 0.04, -0.04, -1.7, -0.03, 0.04, 1.7, 0.04, -0.04, -1.7, -0.05, 0.03, 1.65, 0.05, 0.01, 0.01, 0.01, 0.03, 0.03, -0.01, -0.02, -0.02, -0.27, -0.25, -0.12, 0.01, 0.02, 0.02, 0.09, 0.58, 0.26, -0.04, -0.01, -0.02, -0.84, -0.5, 0.02, -0.05], "structure": {"cell_A": [[3.058, 4.618, 0.0], [-3.058, 4.618, 0.0], [0.0, 0.0, 43.2]], "symbols": "F Ni F F Ni F F Ni F F Ni F F Ni F F Ni F F Ni F F Ni F F Ni F F Ni F F Ni F F Ni F F Ni F F Ni F F Ni F F Ni F S S Ni Ni Ni S S S Ni Ni Ni S S S Ni Ni Ni S S S Ni Ni Ni S", "substrate_atoms": 48, "positions_from_the_learned_potential_A": [[-0.0, 1.66, 6.79], [-1.53, 6.87, 7.76], [-0.0, 3.32, 8.61], [-1.53, 5.56, 9.2], [-0.0, 4.62, 10.08], [1.53, 3.7, 10.97], [0.0, 1.39, 11.48], [1.53, 2.31, 12.37], [0.0, 3.22, 13.28], [-1.53, 5.53, 13.77], [-0.0, 4.62, 14.68], [1.53, 3.71, 15.59], [-0.0, 1.4, 16.08], [1.53, 2.31, 16.99], [0.0, 3.22, 17.9], [-1.53, 5.53, 18.39], [0.0, 4.62, 19.3], [1.53, 3.71, 20.21], [0.0, 1.38, 20.71], [-1.51, 6.93, 21.58], [-0.01, 3.19, 22.48], [-1.47, 5.59, 23.03], [-0.0, 0.05, 23.89], [1.56, 3.81, 24.8], [-0.0, 6.28, 6.79], [1.53, 6.87, 7.76], [-0.0, 7.94, 8.61], [1.53, 5.56, 9.2], [3.06, 4.62, 10.08], [-1.53, 3.7, 10.97], [0.0, 6.01, 11.48], [-1.53, 2.31, 12.37], [-0.0, 7.84, 13.28], [1.53, 5.53, 13.77], [-0.0, 9.24, 14.68], [-1.53, 3.71, 15.59], [-0.0, 6.02, 16.08], [-1.53, 2.31, 16.99], [-0.0, 7.84, 17.9], [1.53, 5.53, 18.39], [0.0, 0.0, 19.3], [-1.53, 3.71, 20.2], [0.0, 6.01, 20.7], [1.52, 6.93, 21.57], [0.01, 7.89, 22.49], [1.48, 5.58, 23.03], [0.01, 4.52, 23.85], [-1.53, 3.95, 24.89], [2.72, 4.99, 36.41], [-0.34, 3.78, 36.41], [1.56, 3.45, 35.43], [-1.5, 5.32, 35.43], [-0.53, 2.07, 34.98], [0.1, 6.69, 34.67], [-2.67, 5.19, 33.49], [0.39, 3.58, 33.49], [-0.5, 7.91, 32.82], [-0.5, 5.48, 32.82], [0.53, 2.08, 31.89], [1.2, 6.7, 31.69], [-1.36, 5.12, 30.69], [1.64, 3.67, 30.68], [0.67, 7.94, 29.94], [0.72, 5.51, 29.83], [-1.46, 6.68, 29.16], [-0.72, 2.22, 28.86], [-0.44, 5.29, 27.59], [-0.11, 8.33, 27.83], [-1.18, 3.25, 26.96], [1.72, 5.39, 27.38], [-1.28, 7.04, 26.66], [-0.06, 1.68, 25.88]], "relaxed_positions_A": [[-0.0, 1.66, 6.79], [-1.53, 6.87, 7.76], [-0.0, 3.32, 8.61], [-1.53, 5.56, 9.2], [-0.0, 4.62, 10.08], [1.53, 3.7, 10.97], [0.0, 1.39, 11.48], [1.53, 2.31, 12.37], [0.0, 3.22, 13.28], [-1.53, 5.53, 13.77], [0.0, 4.62, 14.68], [1.53, 3.71, 15.59], [0.0, 1.4, 16.08], [1.53, 2.31, 16.99], [0.0, 3.22, 17.9], [-1.53, 5.53, 18.39], [0.0, 4.62, 19.3], [1.52, 3.7, 20.21], [-0.01, 1.39, 20.75], [-1.52, 6.95, 21.64], [-0.01, 3.23, 22.54], [-1.48, 5.59, 23.08], [-0.03, 0.12, 23.99], [1.57, 3.7, 24.86], [-0.0, 6.28, 6.79], [1.53, 6.87, 7.76], [-0.0, 7.94, 8.61], [1.53, 5.56, 9.2], [3.06, 4.62, 10.08], [-1.53, 3.7, 10.97], [0.0, 6.01, 11.48], [-1.53, 2.31, 12.37], [0.0, 7.84, 13.28], [1.53, 5.53, 13.77], [0.0, 9.24, 14.68], [-1.53, 3.71, 15.59], [0.0, 6.02, 16.08], [-1.53, 2.31, 16.99], [0.0, 7.84, 17.9], [1.53, 5.53, 18.39], [0.0, 0.0, 19.3], [-1.53, 3.7, 20.21], [-0.01, 6.02, 20.71], [1.5, 6.95, 21.64], [-0.01, 7.93, 22.51], [1.43, 5.58, 23.09], [-0.02, 4.58, 23.98], [-1.6, 3.78, 24.85], [2.8, 4.98, 36.42], [-0.26, 3.78, 36.42], [1.63, 3.45, 35.44], [-1.42, 5.31, 35.44], [-0.45, 2.07, 34.99], [0.18, 6.69, 34.68], [-2.59, 5.19, 33.5], [0.47, 3.58, 33.5], [-0.42, 7.91, 32.83], [-0.42, 5.47, 32.83], [0.6, 2.07, 31.9], [1.28, 6.69, 31.7], [-1.34, 5.11, 30.61], [1.71, 3.63, 30.65], [0.73, 7.9, 29.88], [0.8, 5.49, 29.89], [-1.35, 6.66, 29.05], [-0.69, 2.18, 28.79], [-0.48, 5.18, 27.42], [-0.28, 8.23, 27.78], [-1.28, 3.18, 26.83], [1.69, 5.39, 27.24], [-1.1, 6.85, 26.3], [-0.02, 1.59, 25.75]], "largest_force_eV_per_A": 0.073}, "notes_on_the_results": {"warnings": ["Alone, the slab of NiS has rearranged, moving an atom of S by 2.0 Å. Its bare levels are that slab's, and the work is measured against it."]}, "run_times": ["structure search with the learned potential PET-MAD and D3 (72 atoms): 153 s on 16 vCPUs (AMD EPYC).", "r²SCAN+rVV10 potentials and edges of a bulk crystal in our DFT code (6 atoms): 6 s on 16 vCPUs (AMD EPYC).", "HSE06 band edges of a bulk crystal in our DFT code (6 atoms): 16 s on 16 vCPUs (Intel Xeon).", "r²SCAN+rVV10 relaxation of a slab in our DFT code, 3 runs (24 to 72 atoms): 59 to 1,711 s each on 16 vCPUs (AMD EPYC).", "r²SCAN+rVV10 single point of a slab in our DFT code, 3 runs (24 to 72 atoms): 25 to 707 s each on 16 vCPUs (AMD EPYC, Intel Xeon)."]}